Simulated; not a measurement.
{"formula": "Fr3AuCl2", "space_group": "Immm", "property": "band gap", "method": {"name": "HSE06, without phonons or spin–orbit coupling, but for the values that name the coupling", "program": "dft", "known_error": "In our tests on 150 semiconductors to which it gave 1 to 4 eV, HSE06 missed the measured gap by 0.3 eV on average, and was up to about 1 eV too narrow in ionic ones."}, "notes": ["The change that spin–orbit coupling makes to the gap is from HSE06 made self-consistent with it.", "In our tests on 16 gaps under 4 eV, HSE06 with the coupling was 0.2 eV narrower than measured on average, and it can be 1 eV narrower in an ionic crystal.", "Coordinates of k are in the reciprocal axes of the conventional cell.", "The remaining notes are on the crystal's structure and ground state.", "Nearly all the compounds of Fr from which the hull is built are copies of like elements' compounds, so a missing competing phase is likelier than usual."], "structure": {"cell": {"a": 5.016, "b": 7.105, "c": 15.156}, "sites": [["Fr", "2a", 0, 0, 0], ["Fr", "4i", 0, 0, 0.3278], ["Au", "2d", 0.5, 0, 0.5], ["Cl", "4j", 0.5, 0, 0.1651]], "relaxed_in": "r²SCAN+rVV10", "starting_structure": "a guess, made by putting other elements into another crystal's structure, with its cell estimated from like compounds, by learned potentials and a fit to DFT's volumes"}, "values": {"band_gap_eV": 3.41, "gap_type": "indirect", "valence_top_at": "zone-boundary point k = (0.5, 0.5, 0)", "conduction_bottom_at": "zone-boundary point k = (0, 0.5, 0.5)", "least_direct_gap_eV": 3.58, "least_direct_gap_at": "zone-boundary point k = (0.5, 0.5, 0)", "band_gap_with_spin_orbit_eV": 3.31, "least_direct_gap_with_spin_orbit_eV": 3.45}, "ground_state": {"method": "r²SCAN+rVV10", "program": "dft", "energy_above_hull_meV_per_atom": 70, "band_gap_eV": 3.15, "band_gap_with_spin_orbit_eV": 3.04, "magnetic_order": "none"}, "run_times": {"this_property": ["HSE06 single point with band energies, 2 runs (6 atoms): 16 s (16 k-points, bands at 1 k-point) and 28 s (32 k-points, bands at 3 k-points) on 16 vCPUs (Intel Xeon).", "HSE06+SOC single point with band energies (6 atoms, 16 k-points, bands at 1 k-point): 3.7 min on 32 vCPUs (Intel Xeon).", "Together these used 2.2 vCPU-hours."]}}